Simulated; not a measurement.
{"formula": "Ta11W", "space_group": "Cmmm", "property": "Bader charges", "method": {"name": "r²SCAN, with Bader's analysis of the density", "program": "our DFT code", "known_error": "In our tests on over 100 crystals, our DFT code's and VASP's mean charges of an element differed by 0.01 e in the median, and by about 0.3 e at most, in perchlorates, where our DFT code's match a calculation with all the electrons."}, "notes": ["Sites are numbered by element in the order of the structure's list, and are given only where an element's atoms differ by 0.05 e or more.", "A Bader charge is not an oxidation state: in a salt it's usually smaller, and in an alloy it also counts how the atoms share the space.", "Our own script averages the atoms' charges, and gives any maximum of the density on a bond between two like atoms of a non-metal or metalloid to those atoms.", "Electrons between the atoms, as in an electride, count as an atom's unless the density has a maximum there.", "The values leave out spin–orbit coupling."], "values": {"mean_charges_e": {"Ta": 0.09, "W": -0.94}, "charges_of_unlike_sites_e": {"Ta1": 0.04, "Ta2": 0.0, "Ta3": 0.06, "Ta4": 0.21, "Ta5": 0.09}, "mean_basin_volumes_Å3": {"Ta": 17.6, "W": 20.4}}, "structure": {"cell": {"a": 4.652, "b": 13.973, "c": 6.588}, "sites": [["Ta", "2a", 0, 0, 0], ["Ta", "4i", 0, 0.3329, 0], ["Ta", "4j", 0, 0.331, 0.5], ["Ta", "4l", 0, 0.5, 0.2558], ["Ta", "8n", 0, 0.1636, 0.2526], ["W", "2d", 0, 0, 0.5]], "relaxed_in": "r²SCAN", "starting_structure": "a guess, made by putting other elements into another crystal's structure, and relaxing or resizing it with learned potentials"}, "ground_state": {"method": "r²SCAN", "program": "our DFT code", "energy_above_hull_meV_per_atom": 14, "magnetic_order": "none"}, "run_times": {"this_property": ["Our DFT code, r²SCAN single point with Bader charges (12 atoms, 432 k-points): 20 s on 16 vCPUs (AMD EPYC)."]}}